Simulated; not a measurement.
{"series": "Paramagnetic pairs with La on a site of Zr in Hf₀.₅Zr₀.₅O₂ in hafnia's polar orthorhombic form, with Hf and Zr in alternate (001) planes, at the charge 0", "what_changes": "its partner (a small v is a vacancy)", "about": "These values are gathered from the members' own records, and the series may have further members that aren't given here. A pair of members is compared in the methods that have both. The methods disagree on it if two put it in opposite orders, each by more than any stated margin, and it's otherwise too close to tell if one is within that margin. Signs are counted likewise. A percentage is null where the mean size is within the margin. Agreement between methods doesn't show that they're right.", "quantities": [{"quantity": "the principal hyperfine coupling of ¹⁷⁷Hf, for the shell and along the axis where it's largest in HSE06, in MHz", "methods_and_checks": ["These are calculated by DFT in VASP, in HSE06, a dielectric-dependent PBE0, r²SCAN and PBEsol, all at HSE06's static structure, with no spin–orbit coupling. Even in the hybrids, a small isotropic part can be off by tens of per cent or more for that reason, as each record's tests on radicals show. Each cell has one k-point. For the same spin density a coupling goes as 1/S. Against measured couplings, HSE06's median error in size was 7% for nuclei other than transition-metal guests' own, which passed our check, and 39% for those, which missed it: d³ and d⁵ ions were too small, and the d⁷ and d⁸ ions of Co, Ni and Cu too large."], "members": [{"member": "C_O, S = 1/2", "note": "on site 1 of O's 4 kinds (1 Hf and 2 Zr at a mean 2.11 Å in the crystal); a small coupling of Zr is rough", "HSE06": -13.7, "DD-PBE0": -13.4, "r²SCAN": -17.8, "PBEsol": -12.5}, {"member": "Si_Hf, S = 1/2", "note": "a small coupling of Zr is rough; perhaps not the lowest state", "HSE06": -24.8, "DD-PBE0": -23.5, "r²SCAN": -23.5, "PBEsol": -19.1}, {"member": "Sr_Hf, S = 1/2", "note": "a small coupling of Zr is rough", "HSE06": -10.6, "DD-PBE0": -10.2, "r²SCAN": -10.8, "PBEsol": -9.0}, {"member": "Ti_Hf, S = 1/2", "note": "a small coupling of Zr is rough; perhaps not the lowest state", "HSE06": -5.96, "DD-PBE0": -5.94, "r²SCAN": -8.01, "PBEsol": -7.8}, {"member": "W_Hf, S = 1/2", "note": "a small coupling of Zr is rough; the PAW file's error in its metal's a is large", "HSE06": 5.1, "DD-PBE0": 5.25, "r²SCAN": 5.2, "PBEsol": 5.89}, {"member": "v_O, S = 1/2", "note": "on site 1 of O's 4 kinds (1 Hf and 2 Zr at a mean 2.11 Å in the crystal); a small coupling of Zr is rough", "HSE06": 172.0, "DD-PBE0": 172.0, "r²SCAN": 175.0}]}, {"quantity": "the principal hyperfine coupling of ¹⁷O, for the shell and along the axis where it's largest in HSE06, in MHz", "methods_and_checks": ["These are calculated by DFT in VASP, in HSE06, a dielectric-dependent PBE0, r²SCAN and PBEsol, all at HSE06's static structure, with no spin–orbit coupling. Even in the hybrids, a small isotropic part can be off by tens of per cent or more for that reason, as each record's tests on radicals show. Each cell has one k-point. For the same spin density a coupling goes as 1/S. Against measured couplings, HSE06's median error in size was 7% for nuclei other than transition-metal guests' own, which passed our check, and 39% for those, which missed it: d³ and d⁵ ions were too small, and the d⁷ and d⁸ ions of Co, Ni and Cu too large."], "members": [{"member": "C_O, S = 1/2", "note": "on site 1 of O's 4 kinds (1 Hf and 2 Zr at a mean 2.11 Å in the crystal); a small coupling of Zr is rough", "HSE06": -41.0, "DD-PBE0": -40.0, "r²SCAN": -49.7, "PBEsol": -33.6}, {"member": "Si_Hf, S = 1/2", "note": "a small coupling of Zr is rough; perhaps not the lowest state", "HSE06": -236.0, "DD-PBE0": -227.0, "r²SCAN": -255.0, "PBEsol": -181.0}, {"member": "Sr_Hf, S = 1/2", "note": "a small coupling of Zr is rough", "HSE06": -227.0, "DD-PBE0": -219.0, "r²SCAN": -236.0, "PBEsol": -169.0}, {"member": "Ti_Hf, S = 1/2", "note": "a small coupling of Zr is rough; perhaps not the lowest state", "HSE06": -241.0, "DD-PBE0": -232.0, "r²SCAN": -251.0, "PBEsol": -182.0}, {"member": "W_Hf, S = 1/2", "note": "a small coupling of Zr is rough; the PAW file's error in its metal's a is large", "HSE06": -18.2, "DD-PBE0": -18.0, "r²SCAN": -22.7, "PBEsol": -15.5}, {"member": "v_O, S = 1/2", "note": "on site 1 of O's 4 kinds (1 Hf and 2 Zr at a mean 2.11 Å in the crystal); a small coupling of Zr is rough", "HSE06": -25.1, "DD-PBE0": -24.8, "r²SCAN": -29.0, "PBEsol": -21.1}], "agreement": {"margin": 1.0, "all methods": {"on_each_member's_sign": {"agree": 6, "disagree": 0}, "on_each_pair's_order": {"agree": 14, "disagree": 1}}, "DD-PBE0 against HSE06": {"on_each_member's_sign": {"agree": 6, "disagree": 0}, "on_each_pair's_order": {"agree": 15, "disagree": 0}, "mean_difference": 4.58, "mean_absolute_difference_as_percent_of_the_mean_size": 3.5, "mean_absolute_difference_in_changes_between_members_as_percent_of_their_mean_size": 4.0}, "r²SCAN against HSE06": {"on_each_member's_sign": {"agree": 6, "disagree": 0}, "on_each_pair's_order": {"agree": 14, "disagree": 1}, "mean_difference": -9.18, "mean_absolute_difference_as_percent_of_the_mean_size": 7.0, "mean_absolute_difference_in_changes_between_members_as_percent_of_their_mean_size": 4.8}, "PBEsol against HSE06": {"on_each_member's_sign": {"agree": 6, "disagree": 0}, "on_each_pair's_order": {"agree": 14, "disagree": 0, "too_close_to_tell": 1}, "mean_difference": 31.0, "mean_absolute_difference_as_percent_of_the_mean_size": 23.6, "mean_absolute_difference_in_changes_between_members_as_percent_of_their_mean_size": 25.4}}}, {"quantity": "the principal hyperfine coupling of ⁹¹Zr, for the shell and along the axis where it's largest in HSE06, in MHz", "methods_and_checks": ["These are calculated by DFT in VASP, in HSE06, a dielectric-dependent PBE0, r²SCAN and PBEsol, all at HSE06's static structure, with no spin–orbit coupling. Even in the hybrids, a small isotropic part can be off by tens of per cent or more for that reason, as each record's tests on radicals show. Each cell has one k-point. For the same spin density a coupling goes as 1/S. Against measured couplings, HSE06's median error in size was 7% for nuclei other than transition-metal guests' own, which passed our check, and 39% for those, which missed it: d³ and d⁵ ions were too small, and the d⁷ and d⁸ ions of Co, Ni and Cu too large."], "members": [{"member": "C_O, S = 1/2", "note": "on site 1 of O's 4 kinds (1 Hf and 2 Zr at a mean 2.11 Å in the crystal); a small coupling of Zr is rough", "HSE06": -17.0, "DD-PBE0": -16.8, "r²SCAN": -16.8, "PBEsol": -17.7}, {"member": "Si_Hf, S = 1/2", "note": "a small coupling of Zr is rough; perhaps not the lowest state", "HSE06": 9.65, "DD-PBE0": 9.19, "r²SCAN": 9.06, "PBEsol": 7.66}, {"member": "Sr_Hf, S = 1/2", "note": "a small coupling of Zr is rough", "HSE06": 14.2, "DD-PBE0": 12.8, "r²SCAN": 12.7, "PBEsol": 10.1}, {"member": "Ti_Hf, S = 1/2", "note": "a small coupling of Zr is rough; perhaps not the lowest state", "HSE06": 13.9, "DD-PBE0": 12.8, "r²SCAN": 11.7, "PBEsol": 9.71}, {"member": "W_Hf, S = 1/2", "note": "a small coupling of Zr is rough; the PAW file's error in its metal's a is large", "HSE06": -9.77, "DD-PBE0": -10.2, "r²SCAN": -9.17, "PBEsol": -11.6}, {"member": "v_O, S = 1/2", "note": "on site 1 of O's 4 kinds (1 Hf and 2 Zr at a mean 2.11 Å in the crystal); a small coupling of Zr is rough", "HSE06": -61.4, "DD-PBE0": -62.1, "PBEsol": -63.1}]}]}